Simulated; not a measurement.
{"title": "Ordered monolayers of R–C≡CH (R = butyl) on bare RuAl(110)", "method": "Plane-wave PAW DFT in VASP 6.6.1, at 0 K with no vibrations. rev-vdW-DF2 relaxed the structures, and r²SCAN+rVV10, optB88-vdW and BEEF-vdW are single points on those. The three vdW-DFs use VASP's recommended PAW datasets at 500 eV, and r²SCAN+rVV10 harder ones at 600 eV. The single points have real-space projectors, a dipole correction and on a metal a finer mesh of k-points than the relaxations. Smearing is Gaussian, of 0.15 eV on a metal and otherwise 0.03, and energies are extrapolated to none. At each density, rigid molecules with extended chains were packed from random starts, the learned potential PET-MAD-S with D3 relaxed and varied the best of those, and DFT relaxed the lowest few. The free molecule is the lowest of up to four conformers, with its chain extended. Where a layer seemed to lie too high it had a further start, which was built from a like layer with another tail or on a like face, or came from a longer search on the potential.", "known_errors": "This kind of calculation missed our marks against measured monolayers, each of which was compared at its measured density, or else at the one with the lowest energy per molecule. For 33 layers the change of work function was off by 0.5 to 0.6 eV (69 to 87%, by the functional), mostly too negative, which is about as poor as guessing one value. Only 8 of those were measured from a clean face, and there rev-vdW-DF2 was off by 0.4 eV (56%). The tilts of 22 were off by 23° (109%), mostly too large. The thicknesses of 13 were off by 18%, and the densities of 18 by 19%, both mostly too small. The energies are unchecked. A second, harder search of 55 random layers found a packing over 0.1 eV lower for 3 of them, by up to 0.3 eV (16%). It moved their changes of work function, which depend strongly on the packing, by about 0.14 eV (12%) on average, and by up to 1.6 eV. Finer k-points moved 16 layers' energies by at most 0.02 eV (0.3% on average). The layer is a perfect crystal with at most three molecules in its cell, on a flat face. So small a cell can space the heads unevenly, which overstates a layer's crowding. A real layer has disordered chains, domains and pinholes, and may rebuild the face, as thiolates do on Cu, Ag and Au by binding adatoms. The search started from the stated form of the head, with acidic protons free to move, so another form may be lower. No barrier to forming the layer, or to its falling apart, was calculated. The energies leave out the entropy that a gas loses on binding, and any solvent, so they don't by themselves say which density forms. ", "face": {"name": "bare RuAl(110)", "made": "The slab was cut from the bulk crystal, with 4 atomic layers. The lowest 2 are held at the bulk's places. It keeps the lattice constants of r²SCAN+rVV10, and was relaxed again in each layer's own cell.", "caveat": "In r²SCAN+rVV10 this slab is slightly lower with weak magnetic moments, which may be an artefact of the functional."}, "molecule": {"formula": "C₆H₁₀", "smiles": "C#CCCCC", "R": "butyl"}, "equation": "R–C≡CH → RCC* + ½ H₂", "notation": "* marks what is on the face, and a negative energy is downhill from the clean face and the gas. A tilt is from the face's normal, and the thickness runs from the clean face's highest atom to each molecule's highest, both other than H, and is averaged over the cell's molecules. The change of work function is that of the vacuum level over the face, against that under the slab.", "layers": [{"molecules_per_nm²": 5.32, "area_per_molecule_Å²": 18.8, "molecules_in_the_cell": 2, "k_points": "6×8", "energy_of_the_equation_per_molecule_eV": {"rev-vdW-DF2": -2.36, "r²SCAN+rVV10": -2.53, "optB88-vdW": -2.33, "BEEF-vdW": -1.85}, "energy_per_area_in_rev-vdW-DF2_eV_per_nm²": -12.5, "change_of_work_function_eV": {"rev-vdW-DF2": -1.31, "r²SCAN+rVV10": -1.36, "optB88-vdW": -1.26, "BEEF-vdW": -1.19}, "work_function_of_the_clean_slab_eV": {"rev-vdW-DF2": 4.94, "r²SCAN+rVV10": 4.81, "optB88-vdW": 4.91, "BEEF-vdW": 4.91}, "tilt_of_each_tail_degrees": [11, 13], "thickness_Å": 6.9, "gauche_bonds_within_the_cell's_tails": 0, "each_molecule's_bonds_to_the_face_Å": ["C–Al 1.96, C–Ru 2.06, C–Ru 2.16, C–Ru 2.18, C–Ru 2.21, C–Al 2.28", "C–Ru 1.97, C–Ru 2.07, C–Ru 2.08, C–Al 2.38"], "packings_relaxed_with_the_potential": 80, "DFT's_other_packings_above_it_eV_per_molecule": [0.19, 0.26]}, {"molecules_per_nm²": 3.99, "area_per_molecule_Å²": 25.1, "molecules_in_the_cell": 1, "k_points": "9×9", "energy_of_the_equation_per_molecule_eV": {"rev-vdW-DF2": -2.54, "r²SCAN+rVV10": -2.74, "optB88-vdW": -2.5, "BEEF-vdW": -2.02}, "energy_per_area_in_rev-vdW-DF2_eV_per_nm²": -10.1, "change_of_work_function_eV": {"rev-vdW-DF2": -0.76, "r²SCAN+rVV10": -0.79, "optB88-vdW": -0.72, "BEEF-vdW": -0.67}, "work_function_of_the_clean_slab_eV": {"rev-vdW-DF2": 4.95, "r²SCAN+rVV10": 4.81, "optB88-vdW": 4.92, "BEEF-vdW": 4.91}, "tilt_of_each_tail_degrees": [42], "thickness_Å": 5.6, "gauche_bonds_within_the_cell's_tails": 0, "each_molecule's_bonds_to_the_face_Å": ["C–Al 1.92, C–Ru 2.13, C–Ru 2.14, C–Al 2.16, C–Ru 2.21, C–Ru 2.22"], "packings_relaxed_with_the_potential": 57, "DFT's_other_packings_above_it_eV_per_molecule": [0.23]}, {"molecules_per_nm²": 3.19, "area_per_molecule_Å²": 31.3, "molecules_in_the_cell": 2, "k_points": "4×8", "energy_of_the_equation_per_molecule_eV": {"rev-vdW-DF2": -2.5, "r²SCAN+rVV10": -2.71, "optB88-vdW": -2.45, "BEEF-vdW": -1.91}, "energy_per_area_in_rev-vdW-DF2_eV_per_nm²": -8.0, "change_of_work_function_eV": {"rev-vdW-DF2": -1.02, "r²SCAN+rVV10": -1.06, "optB88-vdW": -0.98, "BEEF-vdW": -0.93}, "work_function_of_the_clean_slab_eV": {"rev-vdW-DF2": 4.94, "r²SCAN+rVV10": 4.82, "optB88-vdW": 4.92, "BEEF-vdW": 4.91}, "tilt_of_each_tail_degrees": [52, 72], "thickness_Å": 4.6, "gauche_bonds_within_the_cell's_tails": 0, "each_molecule's_bonds_to_the_face_Å": ["C–Al 1.94, C–Ru 2.12, C–Ru 2.12, C–Al 2.18, C–Ru 2.19, C–Ru 2.20", "C–Ru 1.95, C–Ru 2.06, C–Ru 2.16, C–Al 2.32"], "packings_relaxed_with_the_potential": 77, "DFT's_other_packings_above_it_eV_per_molecule": [0.08, 0.08, 0.1]}], "between_the_densities": {"molecules_per_nm²_with_the_lowest_energy_per_molecule": {"rev-vdW-DF2": 3.99, "r²SCAN+rVV10": 3.99, "optB88-vdW": 3.99, "BEEF-vdW": 3.99}, "one_density_is_within_0.05_eV_of_the_lowest_in_every_method": true, "energy_of_each_added_molecule_eV": {"from 3.19 to 3.99 per nm²": {"rev-vdW-DF2": -2.7, "r²SCAN+rVV10": -2.9, "optB88-vdW": -2.7, "BEEF-vdW": -2.5}, "from 3.99 to 5.32 per nm²": {"rev-vdW-DF2": -1.8, "r²SCAN+rVV10": -1.9, "optB88-vdW": -1.8, "BEEF-vdW": -1.4}}, "note": "An added molecule's energy is a small difference between two layers, which magnifies their errors several times."}, "structure_of_one_layer": {"molecules_per_nm²": 5.32, "cell_Å": [[-5.954, 4.21, 0.0], [-2.977, -4.21, 0.0], [0.0, 0.0, 30.0]], "atoms_Å": ["Ru -2.98 2.10 1.00 held", "Al -1.49 0.00 1.00 held", "Ru -2.98 0.00 3.10 held", "Al -4.47 -2.10 3.10 held", "Ru -2.95 2.14 5.26", "Al -4.44 0.03 5.16", "Ru -5.94 -0.00 7.39", "Al -4.46 1.99 7.28", "Ru -2.98 -2.10 1.00 held", "Al -7.44 0.00 1.00 held", "Ru 0.00 0.00 3.10 held", "Al -1.49 -2.10 3.10 held", "Ru -2.99 -2.14 5.26", "Al -1.51 -0.00 5.19", "Ru -2.89 -0.03 7.35", "Al -4.41 -2.01 7.43", "Ru -5.95 2.10 1.00 held", "Al -4.47 0.00 1.00 held", "Ru -5.95 0.00 3.10 held", "Al -4.47 2.10 3.10 held", "Ru -5.96 2.11 5.23", "Al -7.44 -0.01 5.19", "Ru -2.92 -4.32 7.56", "Al -1.50 -2.14 7.28", "C -1.55 0.73 8.73", "C -1.56 -0.62 8.97", "C -1.53 -1.37 10.29", "C -1.57 -0.45 11.51", "C -1.51 -1.24 12.82", "C -1.60 -0.35 14.06", "H -0.62 -1.99 10.33", "H -2.38 -2.08 10.32", "H -0.72 0.26 11.46", "H -2.49 0.16 11.48", "H -2.33 -1.98 12.84", "H -0.57 -1.82 12.85", "H -2.56 0.20 14.08", "H -0.79 0.40 14.07", "H -1.53 -0.93 14.99", "C -7.39 -0.41 8.82", "C -6.21 -0.42 9.40", "C -5.49 -0.52 10.69", "C -6.41 -0.80 11.88", "C -5.65 -0.80 13.21", "C -6.56 -1.02 14.42", "H -4.94 0.43 10.84", "H -4.71 -1.30 10.60", "H -7.21 -0.04 11.91", "H -6.91 -1.78 11.73", "H -4.87 -1.58 13.18", "H -5.12 0.16 13.32", "H -7.11 -1.98 14.33", "H -7.31 -0.22 14.50", "H -5.99 -1.06 15.36"]}, "run_times": ["rev-vdW-DF2 relaxation of a molecule in VASP, with the learned potential PET-MAD-S choosing the steps (16 atoms): 193 s on 32 vCPUs (AMD EPYC).", "single points of a molecule in VASP, in rev-vdW-DF2, optB88-vdW, BEEF-vdW (16 atoms): 269 s on 32 vCPUs (AMD EPYC).", "single points of a molecule in VASP, in r²SCAN+rVV10 (16 atoms): 218 s on 32 vCPUs (AMD EPYC).", "rev-vdW-DF2 relaxation of a molecule in VASP, with the learned potential PET-MAD-S choosing the steps (2 atoms): 160 s on 8 vCPUs (AMD EPYC).", "single points of a molecule in VASP, in rev-vdW-DF2, optB88-vdW, BEEF-vdW (2 atoms): 206 s on 8 vCPUs (AMD EPYC).", "single points of a molecule in VASP, in r²SCAN+rVV10 (2 atoms): 183 s on 8 vCPUs (AMD EPYC).", "search over packings with the learned potential PET-MAD-S and D3, 2 runs (54 to 70 atoms): 264 to 280 s each on 32 vCPUs (AMD EPYC, Intel Xeon).", "rev-vdW-DF2 relaxation in VASP, with the learned potential PET-MAD-S choosing the steps, 7 runs (54 to 70 atoms): 712 to 3,121 s each on 32 vCPUs (AMD EPYC, Intel Xeon).", "rev-vdW-DF2 relaxation in VASP, with the learned potential PET-MAD-S choosing the steps, 12 runs (16 to 40 atoms): 427 to 1,534 s each on 16 vCPUs (AMD EPYC, Intel Xeon).", "single points in VASP, in rev-vdW-DF2, optB88-vdW, BEEF-vdW, 4 runs (54 to 70 atoms): 1,485 to 2,220 s each on 32 vCPUs (AMD EPYC, Intel Xeon).", "single points in VASP, in rev-vdW-DF2, optB88-vdW, BEEF-vdW, 6 runs (16 to 40 atoms): 1,172 to 3,586 s each on 16 vCPUs (AMD EPYC).", "single points in VASP, in r²SCAN+rVV10, 6 runs (16 to 70 atoms): 1,149 to 3,283 s each on 32 vCPUs (AMD EPYC, Intel Xeon).", "single points in VASP, in rev-vdW-DF2, with spin, 2 runs (54 to 70 atoms): 568 to 569 s each on 32 vCPUs (AMD EPYC, Intel Xeon).", "search over packings with the learned potential PET-MAD-S and D3 (31 atoms): 139 s on 16 vCPUs (AMD EPYC).", "single points in VASP, in rev-vdW-DF2, with spin (31 atoms): 563 s on 16 vCPUs (AMD EPYC)."]}